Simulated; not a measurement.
{"series": "Adsorption of the compounds MCl4 on amorphous Si₃N₄ with 4.3 NH₂ and 4.3 NH per nm²", "what_changes": "the central atom M", "about": "These values are gathered from the members' own records, and the series may have further members that aren't given here. A pair of members is compared in the methods that have both. The methods disagree on it if two put it in opposite orders, each by more than any stated margin, and it's otherwise too close to tell if one is within that margin. Signs are counted likewise. A percentage is null where the mean size is within the margin. Agreement between methods doesn't show that they're right.", "quantities": [{"quantity": "adsorption energy, in eV", "methods_and_checks": ["Plane-wave PAW DFT, with one adsorbate in a periodic slab's cell. A learned potential proposed the poses, r²SCAN+rVV10 relaxed the best, and the other functionals took its lowest structure, which they relaxed again on metals and left as it was elsewhere, so another form may be lower in them. Each value is for the lowest structure found in which the adsorbate stays whole, counted from the clean slab and the free adsorbate, and is negative for binding. A member that reacted in every start, or in effect in its lowest structure, is missing. Reactions weren't searched for and no barrier was calculated, so a member with no remark on a lower product may be only metastable too. Members can also differ in their cell, as each one's coverage shows, and unlike surfaces in their slab's thickness and in how fully they're ended."], "members": [{"member": "SiCl4", "note": "0.9 per nm²; Si bonded to the surface's N at 1.70 Å, hydrogen-bonded, with 1 N–H bond of the slab opened; counted from a metastable form of the clean slab; its class is unchecked against measurements", "r²SCAN+rVV10": -1.07, "rev-vdW-DF2": -1.02, "RPBE-D3": -0.95, "HSE06-D3": -1.34, "ωB97M-V": -1.14}, {"member": "ZrCl4", "note": "0.9 per nm²; Zr bonded to the surface's N at 2.34 Å, hydrogen-bonded; counted from a metastable form of the clean slab; its class is unchecked against measurements", "r²SCAN+rVV10": -2.08, "rev-vdW-DF2": -1.86, "RPBE-D3": -1.86, "HSE06-D3": -2.35, "ωB97M-V": -2.28}, {"member": "HfCl4", "note": "0.9 per nm²; Hf bonded to the surface's N at 2.32 Å, hydrogen-bonded; counted from a metastable form of the clean slab; its class is unchecked against measurements", "r²SCAN+rVV10": -2.07, "rev-vdW-DF2": -1.84, "RPBE-D3": -1.83, "HSE06-D3": -2.35, "ωB97M-V": -2.29}], "agreement": {"margin": 0.05, "all methods": {"on_each_member's_sign": {"agree": 3, "disagree": 0}, "on_each_pair's_order": {"agree": 2, "disagree": 0, "too_close_to_tell": 1}}, "rev-vdW-DF2 against r²SCAN+rVV10": {"on_each_member's_sign": {"agree": 3, "disagree": 0}, "on_each_pair's_order": {"agree": 2, "disagree": 0, "too_close_to_tell": 1}, "mean_difference": 0.167, "mean_absolute_difference_as_percent_of_the_mean_size": 9.6, "mean_absolute_difference_in_changes_between_members_as_percent_of_their_mean_size": 17.8}, "RPBE-D3 against r²SCAN+rVV10": {"on_each_member's_sign": {"agree": 3, "disagree": 0}, "on_each_pair's_order": {"agree": 2, "disagree": 0, "too_close_to_tell": 1}, "mean_difference": 0.193, "mean_absolute_difference_as_percent_of_the_mean_size": 11.1, "mean_absolute_difference_in_changes_between_members_as_percent_of_their_mean_size": 11.9}, "HSE06-D3 against r²SCAN+rVV10": {"on_each_member's_sign": {"agree": 3, "disagree": 0}, "on_each_pair's_order": {"agree": 2, "disagree": 0, "too_close_to_tell": 1}, "mean_difference": -0.273, "mean_absolute_difference_as_percent_of_the_mean_size": 15.7, "mean_absolute_difference_in_changes_between_members_as_percent_of_their_mean_size": 1.0}, "ωB97M-V against r²SCAN+rVV10": {"on_each_member's_sign": {"agree": 3, "disagree": 0}, "on_each_pair's_order": {"agree": 2, "disagree": 0, "too_close_to_tell": 1}, "mean_difference": -0.163, "mean_absolute_difference_as_percent_of_the_mean_size": 9.4, "mean_absolute_difference_in_changes_between_members_as_percent_of_their_mean_size": 14.9}}}]}